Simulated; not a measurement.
{"formula": "V12Pt3Si", "space_group": "Pmmm", "property": "orbital make-up of the electronic states", "method": {"name": "r²SCAN, with Löwdin's projections of the states", "program": "our DFT code", "known_error": "In our tests on 61 crystals, our DFT code and VASP agreed within 0.05 eV on a centre and 1 point on a share nine times in ten, but another choice of orbitals often changes a share by 10 to 60% of itself, and typically moves a centre by 0.1 eV, or by 0.3 for an early metal's d and 0.7 for a metal's p."}, "notes": ["Our DFT code projects the states on free atoms' orbitals, made orthogonal by Löwdin's method, and our own script averages over energy, so counts and shares are approximate.", "A shell's centre is the mean energy of the middle 80% of its filled states, over all its element's atoms, and its marks are the means around their 10% and 90% points. Its count includes its share of the bonds, so a formally empty shell has one too.", "Energies are from the Fermi level, and states are counted down to −12 eV, or −17 for V 3d and Si 3p. A shell may have gaps between its marks, so its centre is a mean and needn't be a level. Weight in a distant band can pull a mark far out, and the centre too.", "Densities of states are of both spins, and are converged to about 5%, except beside narrow peaks and in dips. Those at the Fermi level are averaged over about 0.1 eV, so beside a steep edge they take in its tail.", "The rest of the states lies in shells that aren't named, such as most elements' outer s, or in no orbital, as between the atoms. Most metals' empty p shells aren't projected on, so their neighbours' counts and shares take in part of that weight.", "These states are calculated without spin–orbit coupling, which would split Pt 5d."], "structure": {"cell": {"a": 4.751, "b": 4.766, "c": 9.519}, "sites": [["V", "2i", 0.2511, 0, 0], ["V", "2j", 0.2547, 0, 0.5], ["V", "2r", 0, 0.5, 0.1219], ["V", "2r", 0, 0.5, 0.3727], ["V", "4v", 0.5, 0.2504, 0.2576], ["Pt", "1f", 0.5, 0.5, 0], ["Pt", "2q", 0, 0, 0.2478], ["Si", "1h", 0.5, 0.5, 0.5]], "relaxed_in": "r²SCAN", "starting_structure": "a guess, made by putting other elements into another crystal's structure, and relaxing or resizing it with learned potentials"}, "values": {"filled_shells": {"V 3d": {"electrons_per_atom": 4.0, "centre_eV": -1.86, "lower_mark_eV": -4.9, "upper_mark_eV": -0.5}, "Pt 5d": {"electrons_per_atom": 8.7, "centre_eV": -5.01, "lower_mark_eV": -5.6, "upper_mark_eV": -3.2}, "Si 3p": {"electrons_per_atom": 3.2, "centre_eV": -3.84, "lower_mark_eV": -5.6, "upper_mark_eV": -1.9}}, "states_at_the_fermi_level_per_eV_per_atom": 1.14, "mean_states_per_eV_per_atom_in_ranges_from_the_fermi_level": {"−1.5 to 0 eV": 1.02, "−0.3 to 0 eV": 0.8, "0 to 0.3 eV": 1.31, "0 to 1.5 eV": 1.02}, "shares_at_the_fermi_level_percent": {"V 3d": 85, "Pt 5d": 7, "Si 3p": 1, "the rest": 8}, "states_at_the_fermi_level_per_eV_per_atom_of_its_element": {"V 3d": 1.29, "Pt 5d": 0.4, "Si 3p": 0.13}}, "ground_state": {"method": "r²SCAN", "program": "our DFT code", "energy_above_hull_meV_per_atom": 0, "magnetic_order": "none"}, "notes_on_the_results": {"notes": ["Within 1.5 eV of the Fermi level the density of states, per eV and atom and averaged over about 0.1 eV, is highest (1.65) at the lower end of that range. Within 1.5 eV of the Fermi level it is lowest (0.63) at −0.40 eV."]}, "run_times": {"this_property": ["Our DFT code, r²SCAN single point with density of states (16 atoms, 256 k-points, 1,372-point k-mesh for the density of states): 54 s on 16 vCPUs (AMD EPYC)."]}}